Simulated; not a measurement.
{"subject": "a clean grain boundary", "material": "Si (diamond)", "boundary": "Σ31 (7-32)[11-2] symmetric tilt boundary", "method": "Plane-wave PAW DFT in our DFT code, at 0 K, without vibrations or spin–orbit coupling. The cell is a periodic bicrystal of 176 atoms, with two equivalent boundaries about 15 Å apart. r²SCAN relaxed its atoms (to 0.01 eV/Å, from a shaken start in place of the program's test for saddles) and its third vector, with the other two held at r²SCAN's bulk lattice. The boundary's energy is the bicrystal's excess over the perfect crystal, on the same k-points in the plane. The work of separation is the energy to part one boundary into two faces in the same repeat, so it has no plastic work and no larger reconstruction. The faces are as the cut leaves them, and may keep part of the boundary. r²SCAN relaxed the faces on a coarser mesh, and their energy is on the bicrystal's. The values in HSE06 and PBEsol are single points on r²SCAN's structures, scaled evenly to each method's own bulk volume. The bicrystal's mesh has 4 k-points (3 in HSE06), a Gaussian smearing of 0.01 eV is extrapolated to none, and the smooth cutoff's middle is 450 eV in r²SCAN, 300 eV in HSE06 and 450 eV in PBEsol. The search for lower electronic states was on for these energies.", "search": "Potentials only proposed the structures. 7,126 trials, many with annealing, varied the grains' slide and the boundary's number of atoms, in one coincidence cell alone. Most ran on Tersoff's and Kumagai's potentials for silicon, scaled to this lattice, and the learned potential PET-MAD ranked the best. The first two searches, which were independent, ended on the same energy. r²SCAN relaxed 3 candidates, and this is the lowest that ended soundly, or the simplest within 0.003 J/m² plus 0.7% of it. The cut is the weakest that the potential found among 116 flat and wavy ones, with the two weakest compared in r²SCAN.", "lab_check": "Our energies of semiconductors' boundaries have no lab check, as we found no usable measurement in Si or Ge.", "our_tests": "These are of samples from all our crystals. Of 62 boundaries searched again, about three times as long and from other seeds, 4 fell by 3 to 5% in energy and no other by over 1%. In 30, grains 1.7 times as thick changed the energy by 1.3% on average (at most 6.5%), and the excess volume by 0.03 Å (10% of its mean). Relaxing 13 again, with no symmetry and the program's own tolerances and test for saddles, left 12 within 0.5%, while one grain of the other transformed. On six, VASP's r²SCAN was within 3% of our DFT code's in the work of separation, and in the energy within 4%, or 0.003 J/m² for a twin of 0.02.", "doubts": ["Its work of separation is an upper bound, as a larger repeat or a further search may find a weaker cut.", "Some of these results are doubtful; see the notes after them."], "geometry": {"relation": "The upper grain is the lower one turned by 180° about the boundary's normal.", "disorientation_deg": 52.2, "lower_grain's_directions": {"x": "[11-2]", "y": "[285]"}, "r²SCAN_lattice_constants_A": [5.444, 5.444, 5.444], "in_series": ["symmetric tilt about [11-2], at 52.2° (the tilt angle, which is 0° on (1-10))"]}, "boundary_energy_J_m2": {"r²SCAN": 0.806, "HSE06": 0.792, "PBEsol": 0.689}, "work_of_separation_J_m2": {"r²SCAN": 2.47, "HSE06": 2.48, "PBEsol": 2.36}, "agreement": "The methods agree on the sign of the boundary's energy, and span 15% of r²SCAN's value. The methods agree on the sign of the work of separation, and span 5% of r²SCAN's value.", "r²SCAN_plain_faces": {"about": "r²SCAN relaxed the perfect crystal's slab, 14 Å thick or more and in its smallest repeat, at the flat cut on this plane that the potential found weakest. Where the grains' planes differ, it's the mean of their two slabs. The work to those faces is the work of that cleaving less the boundary's energy.", "work_of_cleaving_the_perfect_crystal_J_m2": 3.24, "work_of_separation_to_those_faces_J_m2": 2.43}, "r²SCAN_form": {"about": "A bond joins atoms within 2.95 Å. An atom is disturbed if its nearest shells, of twelve or more atoms, lie, as a root mean square, over a tenth of the shortest bond from their places in either grain. A hole's radius is the distance from its middle to the nearest nucleus. Counts are for one boundary.", "excess_volume_A3_per_A2": 0.2, "repeat_in_coincidence_cells": 1, "repeat's_area_A2": 116.7, "the_boundary's_plane_is": "no mirror or glide plane", "disturbed_atoms_per_nm2": 43.7, "net_bonds_missing_per_nm2": 0.0, "bonds_cut_in_separation_per_nm2": 10.3, "shortest_distances_A": {"bicrystal": {"Si–Si": 2.29}, "bulk": {"Si–Si": 2.36}}, "roomiest_hole's_radius_A": {"bicrystal": 2.72, "bulk": 2.36}}, "r²SCAN_sites": {"about": "The 12 most disturbed of the boundary's unlike sites, and then the bulk's.", "columns": ["element", "height_over_the_boundary_A", "in_each_repeat", "bonds", "shortest_bond_A", "mean_bond_A", "voronoi_volume_A3"], "rows": [["Si", 0.06, 1, 4, 2.33, 2.37, 21.1], ["Si", 1.86, 1, 4, 2.33, 2.37, 21.1], ["Si", 0.75, 1, 4, 2.32, 2.38, 21.2], ["Si", 0.11, 1, 4, 2.31, 2.35, 19.9], ["Si", -0.83, 1, 4, 2.36, 2.38, 21.8], ["Si", -1.04, 1, 4, 2.29, 2.32, 19.7], ["Si", -0.98, 1, 4, 2.39, 2.4, 22.4], ["Si", 0.3, 1, 4, 2.33, 2.37, 21.3], ["Si", 0.09, 1, 4, 2.38, 2.44, 23.0], ["Si", 1.99, 1, 4, 2.29, 2.34, 18.5], ["Si", -0.26, 1, 4, 2.33, 2.37, 20.7], ["Si", -0.28, 1, 4, 2.38, 2.43, 23.2], ["Si", "bulk", null, 4, 2.36, 2.36, 20.2]]}, "band_edges_eV": {"about": "The bicrystal's levels are of its sampled k-points alone, which can miss their extremes by tenths of an eV, and a level within about 0.05 eV of an edge can't be told from it. The grains' edges are the perfect crystal's, aligned by the potentials at the atoms in their middles, and where the grains differ, the edge nearer to midgap is taken, and their offset alone narrows the cell's gap. A level beyond its edge, or a gap wider than the crystal's, comes from that sampling or the thin grains, and means only that no level was found in the gap there.", "r²SCAN": {"gap": 1.09, "the_perfect_crystal's_gap": 0.8, "highest_filled_level_over_the_valence_edge": -0.14, "lowest_empty_level_over_the_conduction_edge": 0.15}, "HSE06": {"gap": 1.49, "the_perfect_crystal's_gap": 1.14, "highest_filled_level_over_the_valence_edge": -0.14, "lowest_empty_level_over_the_conduction_edge": 0.22}, "PBEsol": {"gap": 0.81, "the_perfect_crystal's_gap": 0.5, "highest_filled_level_over_the_valence_edge": -0.14, "lowest_empty_level_over_the_conduction_edge": 0.18}}, "r²SCAN_other_forms": [{"repeat_in_coincidence_cells": 1, "boundary_energy_J_m2": 0.812, "excess_volume_A3_per_A2": 0.22}, {"repeat_in_coincidence_cells": 1, "boundary_energy_J_m2": 0.816, "excess_volume_A3_per_A2": 0.15}], "r²SCAN_structure": {"about": "The relaxed bicrystal, in Cartesian Å. One boundary lies at z = 15.41, and the other at about 0.", "cell": [[6.668, 0.0, 0.0], [-2.223, 17.501, 0.0], [0.0, 0.0, 30.825]], "atoms": ["Si 0.88 2.27 0.06", "Si 0.12 14.85 0.09", "Si 0.26 4.61 0.11", "Si 2.42 5.50 0.30", "Si 0.84 12.59 0.75", "Si 2.25 7.82 0.95", "Si 3.20 12.70 1.12", "Si 4.37 8.84 1.20", "Si 3.37 14.95 1.78", "Si 4.20 2.03 1.86", "Si 3.57 4.34 1.99", "Si 5.69 5.24 2.01", "Si -0.10 1.81 2.12", "Si -1.06 15.53 2.14", "Si 4.31 11.02 2.31", "Si -0.18 11.86 2.71", "Si 5.56 7.46 2.73", "Si 1.11 8.12 3.04", "Si 1.05 0.13 3.30", "Si 0.11 3.76 3.42", "Si -0.09 14.01 3.70", "Si 3.21 1.00 3.75", "Si 2.26 4.52 3.86", "Si 2.18 14.75 3.91", "Si 1.06 10.29 4.00", "Si 3.27 11.00 4.41", "Si 2.19 6.71 4.60", "Si 4.43 7.35 4.83", "Si 2.15 16.85 5.02", "Si 3.31 2.92 5.12", "Si 3.29 13.18 5.37", "Si 5.54 3.61 5.38", "Si 4.40 17.49 5.41", "Si 4.40 9.49 5.81", "Si -1.16 13.88 5.81", "Si -0.04 10.17 6.11", "Si 5.52 5.79 6.26", "Si 1.06 6.52 6.64", "Si 0.00 2.02 6.66", "Si -1.18 15.99 6.85", "Si 2.17 2.79 7.12", "Si 1.06 16.68 7.14", "Si -0.03 12.29 7.16", "Si 2.19 13.02 7.51", "Si 1.05 8.67 7.58", "Si 3.28 9.36 7.86", "Si 2.15 4.96 8.04", "Si 4.40 5.63 8.32", "Si 3.31 1.20 8.36", "Si 2.17 15.14 8.56", "Si 5.54 1.90 8.71", "Si 4.38 15.87 8.93", "Si 3.31 11.45 8.94", "Si 4.38 7.80 9.21", "Si -1.12 12.14 9.26", "Si -0.08 8.51 9.63", "Si 5.52 4.04 9.69", "Si 1.04 4.82 10.11", "Si -0.05 0.39 10.16", "Si -1.14 14.29 10.22", "Si 2.19 1.07 10.40", "Si 1.06 15.02 10.66", "Si -0.02 10.60 10.70", "Si 2.20 11.29 11.05", "Si 0.99 7.00 11.08", "Si 3.25 7.66 11.22", "Si 2.16 3.18 11.40", "Si 4.39 3.84 11.75", "Si 1.09 17.12 11.84", "Si 2.17 13.45 12.01", "Si 4.42 14.19 12.26", "Si 5.53 0.29 12.30", "Si 3.33 9.67 12.41", "Si 4.35 6.04 12.47", "Si -1.14 10.43 12.77", "Si -0.26 6.85 13.10", "Si 5.49 2.45 13.35", "Si 1.10 3.09 13.49", "Si 4.53 16.18 13.55", "Si -1.23 12.59 13.61", "Si 0.04 17.06 13.96", "Si 0.97 13.29 14.04", "Si 1.01 5.29 14.27", "Si 3.10 6.31 14.37", "Si -0.93 8.72 14.43", "Si 3.34 8.64 14.58", "Si 2.17 1.72 15.14", "Si 1.20 15.41 15.15", "Si 3.56 15.23 15.47", "Si 4.33 2.65 15.50", "Si 4.18 12.89 15.53", "Si 2.03 12.00 15.71", "Si 3.61 4.91 16.16", "Si 2.19 9.68 16.36", "Si 1.25 4.80 16.53", "Si 0.08 8.66 16.61", "Si 1.08 2.55 17.19", "Si 0.24 15.47 17.28", "Si 0.88 13.17 17.40", "Si -1.25 12.26 17.42", "Si 4.54 15.69 17.53", "Si 5.50 1.97 17.56", "Si 0.14 6.49 17.72", "Si 4.63 5.64 18.12", "Si -1.11 10.05 18.14", "Si 3.33 9.38 18.45", "Si 3.40 17.37 18.71", "Si 4.34 13.74 18.83", "Si 4.54 3.49 19.12", "Si 1.24 16.51 19.16", "Si 2.19 12.98 19.27", "Si 2.27 2.75 19.32", "Si 3.38 7.21 19.41", "Si 1.18 6.51 19.82", "Si 2.26 10.79 20.01", "Si 0.01 10.15 20.24", "Si 2.29 0.65 20.43", "Si 1.13 14.58 20.53", "Si 1.16 4.32 20.78", "Si -1.10 13.89 20.79", "Si 0.05 0.01 20.82", "Si 5.61 3.62 21.22", "Si 0.05 8.01 21.22", "Si 4.49 7.33 21.52", "Si -1.07 11.71 21.67", "Si 3.39 10.98 22.06", "Si 4.45 15.48 22.07", "Si 5.62 1.51 22.26", "Si 2.28 14.71 22.53", "Si 3.38 0.82 22.55", "Si 4.47 5.21 22.57", "Si 2.25 4.48 22.92", "Si 3.40 8.83 22.99", "Si 1.17 8.14 23.27", "Si 2.29 12.54 23.45", "Si 0.05 11.87 23.73", "Si 1.13 16.30 23.77", "Si 2.28 2.36 23.97", "Si -1.09 15.60 24.13", "Si 0.07 1.64 24.34", "Si 1.14 6.05 24.35", "Si 0.06 9.70 24.62", "Si 5.57 5.36 24.68", "Si 4.52 8.99 25.05", "Si -1.07 13.46 25.10", "Si 3.41 12.68 25.53", "Si 4.49 17.11 25.58", "Si 5.58 3.21 25.63", "Si 2.26 16.43 25.82", "Si 3.39 2.48 26.08", "Si 4.46 6.90 26.11", "Si 2.25 6.21 26.47", "Si 3.45 10.50 26.49", "Si 1.19 9.84 26.63", "Si 2.28 14.32 26.82", "Si 0.05 13.66 27.16", "Si 3.35 0.39 27.25", "Si 2.27 4.05 27.43", "Si 0.03 3.32 27.67", "Si -1.08 17.21 27.71", "Si 1.11 7.83 27.82", "Si 0.10 11.46 27.89", "Si 5.59 7.07 28.18", "Si 4.70 10.65 28.52", "Si -1.05 15.05 28.76", "Si 3.34 14.41 28.91", "Si -0.09 1.32 28.96", "Si 5.67 4.91 29.02", "Si 4.40 0.44 29.37", "Si 3.48 4.22 29.45", "Si 3.44 12.21 29.68", "Si 1.34 11.19 29.79", "Si 5.37 8.78 29.85", "Si 1.10 8.86 30.00", "Si 2.27 15.79 30.55", "Si 3.25 2.09 30.56"]}, "notes_on_the_results": {"doubts": ["The grains are distorted even in their middles (an atom's neighbours lie up to 0.18 Å from their places), so the two boundaries interact. ", "Its other forms may differ from it only in their grains' thickness."]}, "run_times": ["search for the boundary's low forms, on Tersoff's potential for silicon (in LAMMPS) and the learned potential PET-MAD, 2 runs: 1,761 to 2,329 s each on 16 vCPUs (AMD EPYC, Intel Xeon).", "search for the boundary's low forms, on Kumagai's potential for silicon (in LAMMPS) and the learned potential PET-MAD, 2 runs: 1,716 to 2,313 s each on 16 vCPUs (AMD EPYC, Intel Xeon).", "r²SCAN relaxation of the bulk, in our DFT code (2 atoms): 4 s on 16 vCPUs (AMD EPYC).", "r²SCAN relaxation of one form of the boundary, with single points of it and of the perfect crystal, in our DFT code, 3 runs (176 atoms): 182 to 234 s each on 16 vCPUs (AMD EPYC 9755, Intel Xeon).", "r²SCAN single points of the bicrystal and the perfect crystal, in our DFT code, 3 runs (176 atoms): 66 to 195 s each on 32 vCPUs (AMD EPYC, AMD EPYC 9755, Intel Xeon).", "search for the weakest cut, on the learned potential PET-MAD (176 atoms): 241 s on 16 vCPUs (AMD EPYC).", "r²SCAN relaxation and single point of the cleaved cell, in our DFT code, 2 runs (176 atoms): 337 to 3,371 s each on 32 vCPUs (Intel Xeon).", "HSE06 relaxation of the bulk, in our DFT code (2 atoms): 17 s on 16 vCPUs (AMD EPYC).", "HSE06 single points of the bicrystal and the perfect crystal, in our DFT code (176 atoms): 48 s on one H100.", "HSE06 single point of the cleaved cell, in our DFT code (176 atoms): 32 s on one H100.", "PBEsol relaxation of the bulk, in our DFT code (2 atoms): 4 s on 16 vCPUs (AMD EPYC).", "PBEsol single points of the bicrystal and the perfect crystal, in our DFT code (176 atoms): 178 s on 16 vCPUs (Intel Xeon).", "PBEsol single point of the cleaved cell, in our DFT code (176 atoms): 85 s on 32 vCPUs (Intel Xeon).", "search for the perfect crystal's weakest flat cut, on the learned potential PET-MAD (82 atoms): 65 s on 8 vCPUs (AMD EPYC).", "r²SCAN relaxation and single point of the cleaved cell, in our DFT code (82 atoms): 162 s on 16 vCPUs (Intel Xeon 6975P-C)."]}